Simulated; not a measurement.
{"formula": "Ru2AuAl3", "space_group": "Cmmm", "property": "orbital make-up of the electronic states", "method": {"name": "r²SCAN, with Löwdin's projections of the states", "program": "our DFT code", "known_error": "In our tests on 61 crystals, our DFT code and VASP agreed within 0.05 eV on a centre and 1 point on a share nine times in ten, but another choice of orbitals often changes a share by 10 to 60% of itself, and typically moves a centre by 0.1 eV, or by 0.3 for an early metal's d and 0.7 for a metal's p."}, "notes": ["Our DFT code projects the states on free atoms' orbitals, made orthogonal by Löwdin's method, and our own script averages over energy, so counts and shares are approximate.", "A shell's centre is the mean energy of the middle 80% of its filled states, over all its element's atoms, and its marks are the means around their 10% and 90% points. Its count includes its share of the bonds, so a formally empty shell has one too.", "Energies are from the Fermi level, and states are counted down to −12 eV, or −17 for Al 3p. A shell may have gaps between its marks, so its centre is a mean and needn't be a level. Weight in a distant band can pull a mark far out, and the centre too.", "Densities of states are of both spins, and are converged to about 5%, except beside narrow peaks and in dips. Those at the Fermi level are averaged over about 0.1 eV, so beside a steep edge they take in its tail.", "The rest of the states lies in shells that aren't named, such as most elements' outer s, or in no orbital, as between the atoms. Most metals' empty p shells aren't projected on, so their neighbours' counts and shares take in part of that weight.", "These states are calculated without spin–orbit coupling, which would split Au 5d."], "caution": "The crystal's structure or ground state is in some doubt; see the notes after the results.", "values": {"filled_shells": {"Ru 4d": {"electrons_per_atom": 7.7, "centre_eV": -2.87, "lower_mark_eV": -5.6, "upper_mark_eV": -1.3}, "Au 5d": {"electrons_per_atom": 9.5, "centre_eV": -6.59, "lower_mark_eV": -8.1, "upper_mark_eV": -4.0}, "Al 3p": {"electrons_per_atom": 2.1, "centre_eV": -4.82, "lower_mark_eV": -8.7, "upper_mark_eV": -1.7}}, "states_at_the_fermi_level_per_eV_per_atom": 0.17, "mean_states_per_eV_per_atom_in_ranges_from_the_fermi_level": {"−1.5 to 0 eV": 0.34, "−0.3 to 0 eV": 0.15, "0 to 0.3 eV": 0.21, "0 to 1.5 eV": 0.41}, "shares_at_the_fermi_level_percent": {"Ru 4d": 55, "Al 3p": 26, "Au 5d": 5, "the rest": 13}, "states_at_the_fermi_level_per_eV_per_atom_of_its_element": {"Ru 4d": 0.29, "Au 5d": 0.052, "Al 3p": 0.091}}, "structure": {"cell": {"a": 4.208, "b": 12.739, "c": 3.108}, "sites": [["Ru", "4i", 0, 0.3397, 0], ["Au", "2a", 0, 0, 0], ["Al", "2c", 0.5, 0, 0.5], ["Al", "4j", 0, 0.179, 0.5]], "relaxed_in": "r²SCAN", "starting_structure": "a guess, made by putting other elements into another crystal's structure, and relaxing or resizing it with learned potentials"}, "ground_state": {"method": "r²SCAN", "program": "our DFT code", "energy_above_hull_meV_per_atom": 0, "magnetic_order": "none"}, "notes_on_the_results": {"notes": ["Within 1.5 eV of the Fermi level the density of states, per eV and atom and averaged over about 0.1 eV, is highest (0.95) at −1.45 eV. Within 1.5 eV of the Fermi level it is lowest (0.14) at −0.30 eV.", "The remaining notes are on the crystal's structure and ground state.", "Learned potentials relaxed some other structures of this formula and put them higher, and DFT didn't calculate them, so one may still be lower."]}, "run_times": {"this_property": ["Our DFT code, r²SCAN single point with density of states (6 atoms, 891 k-points, 6,069-point k-mesh for the density of states): 17 s on 16 vCPUs (AMD EPYC)."]}}